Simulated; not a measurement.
{"title": "Ordered monolayers of R–PO(OH)₂ (R = phenyl) on bare Mo(110)", "method": "Plane-wave PAW DFT in VASP 6.6.1, at 0 K with no vibrations. rev-vdW-DF2 relaxed the structures, and r²SCAN+rVV10, optB88-vdW and BEEF-vdW are single points on those. The three vdW-DFs use VASP's recommended PAW datasets at 500 eV, and r²SCAN+rVV10 harder ones at 600 eV. The single points have real-space projectors, a dipole correction and on a metal a finer mesh of k-points than the relaxations. Smearing is Gaussian, of 0.15 eV on a metal and otherwise 0.03, and energies are extrapolated to none. At each density, rigid molecules with extended chains were packed from random starts, the learned potential PET-MAD-S with D3 relaxed and varied the best of those, and DFT relaxed the lowest few. The free molecule is the lowest of up to four conformers, with its chain extended. A second search on the potential began from the lowest arrangements of the heads and their protons that it had found with ethyl tails. Where a layer seemed to lie too high it had a further start, which was built from a like layer with another tail or on a like face, or came from a longer search on the potential. Further searches started with a ring lying flat on the face, and at each density also with an upright molecule beside it. That one was free to leave the face.", "known_errors": "This kind of calculation missed our marks against measured monolayers, each of which was compared at its measured density, or else at the one with the lowest energy per molecule. For 33 layers the change of work function was off by 0.5 to 0.6 eV (69 to 87%, by the functional), mostly too negative, which is about as poor as guessing one value. Only 8 of those were measured from a clean face, and there rev-vdW-DF2 was off by 0.4 eV (56%). The tilts of 22 were off by 23° (109%), mostly too large. The thicknesses of 13 were off by 18%, and the densities of 18 by 19%, both mostly too small. The energies are unchecked. A second, harder search of 55 random layers found a packing over 0.1 eV lower for 3 of them, by up to 0.3 eV (16%). It moved their changes of work function, which depend strongly on the packing, by about 0.14 eV (12%) on average, and by up to 1.6 eV. Finer k-points moved 16 layers' energies by at most 0.02 eV (0.3% on average). The layer is a perfect crystal with at most three molecules in its cell, on a flat face. So small a cell can space the heads unevenly, which overstates a layer's crowding. A real layer has disordered chains, domains and pinholes, and may rebuild the face, as thiolates do on Cu, Ag and Au by binding adatoms. The search started from the stated form of the head, with acidic protons free to move, so another form may be lower. No barrier to forming the layer, or to its falling apart, was calculated. The energies leave out the entropy that a gas loses on binding, and any solvent, so they don't by themselves say which density forms. ", "face": {"name": "bare Mo(110)", "made": "The slab was cut from the bulk crystal, with 4 atomic layers. The lowest 2 are held at the bulk's places. It keeps the lattice constants of r²SCAN+rVV10, and was relaxed again in each layer's own cell."}, "molecule": {"formula": "C₆H₇O₃P", "smiles": "OP(=O)(O)c1ccccc1", "R": "phenyl"}, "equation": "R–PO(OH)₂ → RPO₃H* + ½ H₂", "notation": "* marks what is on the face, and a negative energy is downhill from the clean face and the gas. A tilt is from the face's normal, and the thickness runs from the clean face's highest atom to each molecule's highest, both other than H, and is averaged over the cell's molecules. The change of work function is that of the vacuum level over the face, against that under the slab.", "layers": [{"molecules_per_nm²": 4.77, "area_per_molecule_Å²": 21.0, "molecules_in_the_cell": 2, "k_points": "5×8", "energy_of_the_equation_per_molecule_eV": {"rev-vdW-DF2": -3.23, "r²SCAN+rVV10": -3.46, "optB88-vdW": -3.47, "BEEF-vdW": -2.55}, "energy_per_area_in_rev-vdW-DF2_eV_per_nm²": -15.4, "change_of_work_function_eV": {"rev-vdW-DF2": -2.73, "r²SCAN+rVV10": -2.85, "optB88-vdW": -2.7, "BEEF-vdW": -2.58}, "work_function_of_the_clean_slab_eV": {"rev-vdW-DF2": 4.83, "r²SCAN+rVV10": 4.76, "optB88-vdW": 4.85, "BEEF-vdW": 4.79}, "tilt_of_each_tail_degrees": [5, 3], "thickness_Å": 7.3, "each_molecule's_bonds_to_the_face_Å": ["O–Mo 2.19, O–Mo 2.26, O–Mo 2.28", "O–Mo 2.21, O–Mo 2.23, O–Mo 2.35"], "packings_relaxed_with_the_potential": 237, "DFT's_other_packings_above_it_eV_per_molecule": [0.02, 0.08, 0.13]}, {"molecules_per_nm²": 4.09, "area_per_molecule_Å²": 24.5, "molecules_in_the_cell": 2, "k_points": "6×7", "energy_of_the_equation_per_molecule_eV": {"rev-vdW-DF2": -3.21, "r²SCAN+rVV10": -3.48, "optB88-vdW": -3.27, "BEEF-vdW": -2.26}, "energy_per_area_in_rev-vdW-DF2_eV_per_nm²": -13.1, "change_of_work_function_eV": {"rev-vdW-DF2": -0.41, "r²SCAN+rVV10": -0.44, "optB88-vdW": -0.36, "BEEF-vdW": -0.25}, "work_function_of_the_clean_slab_eV": {"rev-vdW-DF2": 4.84, "r²SCAN+rVV10": 4.77, "optB88-vdW": 4.85, "BEEF-vdW": 4.8}, "tilt_of_each_tail_degrees": [91, 58], "thickness_Å": 5.4, "each_molecule's_bonds_to_the_face_Å": ["O–Mo 2.04, O–Mo 2.10, C–Mo 2.20, C–Mo 2.23, O–Mo 2.37, C–Mo 2.43, C–Mo 2.43, C–Mo 2.50, C–Mo 2.51, C–Mo 2.52, C–Mo 2.56, C–Mo 2.57, C–Mo 2.65", "O–Mo 2.56"], "packings_relaxed_with_the_potential": 238, "DFT's_other_packings_above_it_eV_per_molecule": [0.01, 0.14, 0.16, 0.18], "doubts": ["Some of these results are doubtful; see the notes after them."], "notes_on_the_results": {"doubts": ["A ring has leant over, and binds the metal through its own carbons, so its values are unlike an upright layer's, which in BEEF-vdW is often the lower.", "A proton has passed between the cell's heads, which hold 0 and 2 acidic H, so the equation gives only their average form."]}}, {"molecules_per_nm²": 3.58, "area_per_molecule_Å²": 28.0, "molecules_in_the_cell": 2, "k_points": "7×5", "energy_of_the_equation_per_molecule_eV": {"rev-vdW-DF2": -3.5, "r²SCAN+rVV10": -3.76, "optB88-vdW": -3.55, "BEEF-vdW": -2.52}, "energy_per_area_in_rev-vdW-DF2_eV_per_nm²": -12.5, "change_of_work_function_eV": {"rev-vdW-DF2": -0.53, "r²SCAN+rVV10": -0.57, "optB88-vdW": -0.49, "BEEF-vdW": -0.37}, "work_function_of_the_clean_slab_eV": {"rev-vdW-DF2": 4.84, "r²SCAN+rVV10": 4.77, "optB88-vdW": 4.86, "BEEF-vdW": 4.8}, "tilt_of_each_tail_degrees": [93, 64], "thickness_Å": 5.0, "each_molecule's_bonds_to_the_face_Å": ["O–Mo 2.09, O–Mo 2.13, C–Mo 2.19, C–Mo 2.25, O–Mo 2.31, C–Mo 2.35, C–Mo 2.43, C–Mo 2.44, C–Mo 2.47, C–Mo 2.49, C–Mo 2.52, C–Mo 2.54, C–Mo 2.71", "O–Mo 2.23"], "packings_relaxed_with_the_potential": 235, "DFT's_other_packings_above_it_eV_per_molecule": [0.11], "doubts": ["Some of these results are doubtful; see the notes after them."], "notes_on_the_results": {"doubts": ["A ring has leant over, and binds the metal through its own carbons, so its values are unlike an upright layer's, which in BEEF-vdW is often the lower.", "A proton has passed between the cell's heads, which hold 0 and 2 acidic H, so the equation gives only their average form."]}}], "between_the_densities": {"molecules_per_nm²_with_the_lowest_energy_per_molecule": {"rev-vdW-DF2": 3.58, "r²SCAN+rVV10": 3.58, "optB88-vdW": 3.58, "BEEF-vdW": 4.77}, "one_density_is_within_0.05_eV_of_the_lowest_in_every_method": true, "energy_of_each_added_molecule_eV": {"from 3.58 to 4.09 per nm²": {"rev-vdW-DF2": -1.2, "r²SCAN+rVV10": -1.5, "optB88-vdW": -1.3, "BEEF-vdW": -0.4}, "from 4.09 to 4.77 per nm²": {"rev-vdW-DF2": -3.3, "r²SCAN+rVV10": -3.4, "optB88-vdW": -4.7, "BEEF-vdW": -4.3}}, "note": "An added molecule's energy is a small difference between two layers, which magnifies their errors several times."}, "structure_of_one_layer": {"molecules_per_nm²": 4.77, "cell_Å": [[0.0, 7.701, 0.0], [-5.446, 0.0, 0.0], [0.0, 0.0, 36.0]], "atoms_Å": ["Mo -1.82 1.28 1.00 held", "Mo -0.91 2.57 3.22 held", "Mo -0.00 3.85 5.47", "Mo -4.55 5.12 7.61", "Mo -2.72 3.85 1.00 held", "Mo -1.82 5.13 3.22 held", "Mo -0.91 6.42 5.47", "Mo -0.04 -0.01 7.67", "Mo -3.63 6.42 1.00 held", "Mo -2.72 0.00 3.22 held", "Mo -1.81 1.28 5.45", "Mo -0.87 2.60 7.68", "Mo -4.54 1.28 1.00 held", "Mo -3.63 2.57 3.22 held", "Mo -2.71 3.85 5.46", "Mo -1.81 5.15 7.65", "Mo 0.00 3.85 1.00 held", "Mo -4.54 5.13 3.22 held", "Mo -3.64 6.41 5.45", "Mo -2.76 0.01 7.57", "Mo -0.91 6.42 1.00 held", "Mo 0.00 0.00 3.22 held", "Mo -4.55 1.29 5.45", "Mo -3.58 2.55 7.60", "O -0.24 7.52 9.84", "P -1.55 6.92 10.34", "O -1.92 5.48 9.91", "O -2.83 7.76 9.83", "C -1.61 7.03 12.13", "C -2.71 6.50 12.82", "C -2.76 6.60 14.21", "C -1.74 7.24 14.91", "C -0.65 7.78 14.22", "C -0.58 7.68 12.83", "H -3.02 8.76 10.04", "H -3.52 6.01 12.28", "H -3.62 6.18 14.75", "H -1.78 7.32 16.00", "H 0.16 8.29 14.76", "H 0.27 8.09 12.28", "O -3.52 2.45 9.83", "P -4.73 3.25 10.35", "O -6.10 2.83 9.86", "O -4.43 4.80 9.93", "C -4.66 3.25 12.14", "C -5.70 3.85 12.87", "C -5.63 3.91 14.26", "C -4.53 3.36 14.93", "C -3.50 2.76 14.21", "C -3.56 2.71 12.81", "H -3.43 5.06 10.05", "H -6.56 4.27 12.34", "H -6.44 4.39 14.82", "H -4.48 3.41 16.02", "H -2.64 2.32 14.73", "H -2.74 2.26 12.25"]}, "run_times": ["rev-vdW-DF2 relaxation of a molecule in VASP, with the learned potential PET-MAD-S choosing the steps, 2 runs (17 atoms): 363 to 450 s each on 32 vCPUs (AMD EPYC, Intel Xeon).", "single points of a molecule in VASP, in rev-vdW-DF2, optB88-vdW, BEEF-vdW (17 atoms): 207 s on 32 vCPUs (Intel Xeon).", "single points of a molecule in VASP, in r²SCAN+rVV10 (17 atoms): 248 s on 32 vCPUs (AMD EPYC).", "rev-vdW-DF2 relaxation of a molecule in VASP, with the learned potential PET-MAD-S choosing the steps (2 atoms): 160 s on 8 vCPUs (AMD EPYC).", "single points of a molecule in VASP, in rev-vdW-DF2, optB88-vdW, BEEF-vdW (2 atoms): 206 s on 8 vCPUs (AMD EPYC).", "single points of a molecule in VASP, in r²SCAN+rVV10 (2 atoms): 183 s on 8 vCPUs (AMD EPYC).", "search over packings with the learned potential PET-MAD-S and D3, 17 runs (48 to 64 atoms): 337 to 1,028 s each on 32 vCPUs (AMD EPYC, Intel Xeon).", "rev-vdW-DF2 relaxation in VASP, with the learned potential PET-MAD-S choosing the steps, 13 runs (56 to 64 atoms): 1,105 to 7,663 s each on 32 vCPUs (AMD EPYC, Intel Xeon).", "rev-vdW-DF2 relaxation in VASP, with the learned potential PET-MAD-S choosing the steps, 17 runs (16 to 32 atoms): 871 to 5,054 s each on 16 vCPUs (AMD EPYC, Intel Xeon).", "single points in VASP, in rev-vdW-DF2, optB88-vdW, BEEF-vdW, 8 runs (56 to 64 atoms): 1,639 to 4,612 s each on 32 vCPUs (AMD EPYC, Intel Xeon).", "single points in VASP, in rev-vdW-DF2, optB88-vdW, BEEF-vdW, 8 runs (24 to 32 atoms): 2,749 to 5,957 s each on 16 vCPUs (AMD EPYC).", "single points in VASP, in r²SCAN+rVV10, 6 runs (24 to 64 atoms): 3,628 to 8,877 s each on 32 vCPUs (AMD EPYC, Intel Xeon).", "single points in VASP, in rev-vdW-DF2, with spin, 3 runs (56 to 64 atoms): 837 to 1,420 s each on 32 vCPUs (AMD EPYC, Intel Xeon).", "search over packings with the learned potential PET-MAD-S and D3, 7 runs (28 to 32 atoms): 174 to 335 s each on 16 vCPUs (AMD EPYC, Intel Xeon)."]}